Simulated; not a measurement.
{"formula": "CmAg5", "space_group": "F-43m", "property": "magnetic ground state among collinear orders", "method": {"name": "r²SCAN", "program": "dft", "known_error": "On compounds of Ce, Yb and the actinides in our tests, it told rightly whether a magnet has a net moment or is an antiferromagnet in 29 of 41, and gave moments to 30 of 43 that have no magnetic order."}, "notes": ["The moments are spins alone, and a site's is that within a sphere whose radius is about 0.4 of its atom's shortest bond.", "The values with spin–orbit coupling rest on a further run, with no atom moved and the spins started along c. All the others leave it out.", "Nearly all the compounds of Cm from which the hull is built are copies of like elements' compounds, so a missing competing phase is likelier than usual.", "r²SCAN can choose the wrong magnetic order in a metal."], "caution": "Some of these results are doubtful; see the notes after them.", "structure": {"cell": {"a": 7.806}, "sites": [["Cm", "4a", 0, 0, 0], ["Ag", "4c", 0.25, 0.25, 0.25], ["Ag", "16e", 0.6244, 0.6244, 0.6244]], "relaxed_in": "r²SCAN", "starting_structure": "a guess, made by putting other elements into another crystal's structure, with its cell estimated from like compounds, by learned potentials and a fit to DFT's volumes"}, "values": {"magnetic_order": "ferromagnetic", "kind_of_order_is_decided_in_this_method": false, "net_moment_μB_per_formula_unit": 7.41, "magnetisation_T": 0.73, "site_moments_μB": {"Cm": 7.0}, "spin_polarisation_at_fermi_level_percent": -30, "with_spin_orbit": {"sizes_of_spin_moments_μB": {"Cm": 6.92}, "net_spin_moment_μB_per_formula_unit": 7.72}, "without_it_on_the_same_k_points": {"sizes_of_spin_moments_μB": {"Cm": 7.09}, "net_spin_moment_μB_per_formula_unit": 7.94}, "list_of_orders": [{"order": "parallel spins", "energy_meV_per_magnetic_atom": 0}, {"order": "spins opposed in 2/3 of the Cm–Cm pairs at 5.52 Å", "energy_meV_per_magnetic_atom": 1.3}, {"order": "spins opposed in half of the Cm–Cm pairs at 5.52 Å", "energy_meV_per_magnetic_atom": 17.6}, {"order": "spins opposed in 7/12 of the Cm–Cm pairs at 5.52 Å", "energy_meV_per_magnetic_atom": 18.9}]}, "ground_state": {"method": "r²SCAN", "program": "dft", "energy_above_hull_meV_per_atom": 12}, "notes_on_the_results": {"notes": ["By their coarse meshes of k-points, the list's energies can be several meV off.", "The polarisation is averaged over about 0.1 eV, and is negative since it favours the minority spin.", "The magnetic order is undecided, since the lowest states are too close to rank with confidence. One of them has opposed spins and no net moment, and the values are for another.", "This is the lowest state found from four collinear starts. The list's distances and energies, per Cm, are from rougher runs with fewer k-points, on the structure relaxed from parallel spins. With the full k-points, and relaxed only where that promised a gain, the best other state lies 0.4 meV per Cm higher."]}}